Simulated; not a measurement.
{"material": "amorphous La₅₅Si₃₆Y₉ oxynitride with 20% N", "family": "silicate, aluminate and oxynitride glasses", "design": {"Al": 0, "Mg": 0, "Sr": 0, "La": 55, "Y": 9, "Sc": 0, "Ta": 0, "Ti": 0, "nitrogen": 20}, "nominal_atomic_percent": {"La": 21.76, "Si": 14.24, "Y": 3.56, "O": 48.34, "N": 12.09}, "method": "One small cell of this glass, which a learned potential quenched from the melt. r²SCAN in the DFT code relaxed the atoms without spin, in a cell whose volume the potential had set, and HSE06 was run on the result. A gap lies between a cell's highest filled and lowest empty levels at Γ, so tail and defect states count. The formation energy is from the elements' crystals and O₂ and N₂ molecules, with no correction. The quench is many orders of magnitude faster than any real melt's, and the glass has no hydrogen or pores, so a deposited film may be denser or lighter. This composition may crystallise, unmix or lose nitrogen when it is really melted.", "check_against_measurements": "None of these values has been checked against measurements.", "atoms_in_the_cell": {"La": 17, "N": 10, "O": 37, "Si": 11, "Y": 3}, "shows_crystalline_order": false, "formation_energy_ev_per_atom": -3.038, "r2scan_gap_ev": 3.519, "hse06_gap_ev": 4.426, "relaxation": {"converged": true, "steps": 7, "energy_change_ev": -0.151, "largest_force_left_ev_per_angstrom": 0.061}, "structure_from_the_learned_potential": {"cubic_cell_side_angstrom": 10.563, "positions_angstrom": {"La": [[3.597, 10.219, 5.893], [1.4, 4.634, 8.053], [7.382, 9.158, 6.996], [6.058, 0.512, 10.206], [3.195, 5.179, 1.17], [4.845, 6.566, 7.659], [8.072, 1.971, 3.393], [3.013, 9.037, 1.606], [10.186, 3.74, 0.805], [6.203, 4.924, 3.956], [6.165, 9.407, 3.318], [10.535, 9.165, 4.247], [8.326, 3.255, 7.513], [4.11, 1.888, 2.402], [1.068, 8.395, 7.71], [2.31, 6.401, 4.804], [6.757, 4.533, 0.272]], "N": [[3.656, 3.563, 7.736], [7.735, 7.183, 10.389], [8.282, 5.885, 4.891], [10.351, 7.302, 9.608], [5.947, 1.766, 7.591], [4.311, 2.292, 5.208], [0.121, 0.8, 0.218], [10.302, 1.52, 8.179], [8.466, 6.972, 7.552], [10.212, 2.297, 2.609]], "O": [[5.157, 2.767, 9.993], [8.471, 10.221, 9.554], [5.884, 8.584, 8.923], [1.318, 0.89, 5.824], [6.387, 0.45, 5.239], [9.557, 1.876, 5.562], [8.93, 4.936, 9.461], [9.282, 7.593, 2.768], [0.747, 8.418, 1.259], [3.192, 6.896, 2.745], [0.782, 5.719, 1.149], [5.169, 6.386, 10.291], [6.684, 7.071, 3.132], [0.03, 7.075, 5.74], [4.367, 5.101, 5.549], [3.579, 0.544, 0.434], [6.345, 0.947, 1.986], [2.421, 3.429, 2.743], [6.216, 4.412, 8.265], [5.226, 8.364, 6.209], [2.035, 3.975, 5.686], [8.076, 8.642, 4.727], [9.887, 9.908, 6.536], [2.059, 8.658, 5.269], [2.446, 7.167, 10.282], [8.359, 2.227, 9.948], [7.924, 3.965, 2.17], [5.729, 8.848, 0.915], [5.119, 4.115, 2.032], [9.944, 4.763, 6.771], [1.653, 3.456, 10.014], [2.451, 10.165, 8.114], [4.053, 10.164, 3.429], [9.275, 10.396, 2.387], [1.327, 0.239, 2.765], [2.543, 6.55, 7.295], [6.943, 3.033, 5.355]], "Si": [[8.83, 6.584, 9.187], [5.866, 1.881, 5.875], [5.173, 3.113, 8.375], [10.416, 0.911, 6.591], [0.021, 0.793, 1.922], [0.925, 7.091, 0.285], [9.441, 1.013, 9.6], [3.64, 3.652, 6.024], [8.158, 7.203, 3.865], [9.276, 6.183, 6.231], [6.129, 7.733, 10.322]], "Y": [[1.125, 2.472, 4.247], [2.062, 1.271, 9.524], [9.176, 8.754, 0.766]]}}, "structure_relaxed_by_dft": {"cubic_cell_side_angstrom": 10.563, "positions_angstrom": {"La": [[3.56, 10.235, 5.934], [1.409, 4.566, 8.047], [7.375, 9.204, 6.997], [6.068, 0.484, 10.219], [3.208, 5.191, 1.157], [4.834, 6.576, 7.677], [8.075, 2.005, 3.366], [2.994, 9.045, 1.634], [10.214, 3.766, 0.797], [6.137, 4.93, 3.946], [6.157, 9.435, 3.319], [10.502, 9.151, 4.212], [8.329, 3.282, 7.473], [4.105, 1.904, 2.415], [0.966, 8.395, 7.726], [2.343, 6.409, 4.81], [6.764, 4.489, 0.243]], "N": [[3.64, 3.466, 7.716], [7.733, 7.103, 10.381], [8.216, 5.883, 4.955], [10.351, 7.325, 9.714], [5.929, 1.701, 7.556], [4.321, 2.302, 5.161], [0.161, 0.842, 0.191], [10.261, 1.551, 8.147], [8.582, 7.038, 7.566], [10.205, 2.304, 2.578]], "O": [[5.127, 2.718, 9.966], [8.499, 10.222, 9.574], [5.908, 8.557, 8.919], [1.346, 0.927, 5.832], [6.395, 0.458, 5.187], [9.584, 1.891, 5.522], [8.995, 4.925, 9.422], [9.213, 7.575, 2.805], [0.708, 8.41, 1.404], [3.287, 6.888, 2.781], [0.808, 5.734, 1.218], [5.157, 6.39, 10.289], [6.643, 7.064, 3.168], [0.027, 7.08, 5.657], [4.359, 5.089, 5.588], [3.585, 0.51, 0.424], [6.339, 0.948, 1.95], [2.402, 3.45, 2.705], [6.194, 4.36, 8.246], [5.228, 8.378, 6.223], [2.043, 3.96, 5.652], [8.046, 8.643, 4.76], [9.891, 9.938, 6.504], [2.044, 8.673, 5.242], [2.445, 7.259, 10.418], [8.36, 2.239, 9.941], [7.932, 3.959, 2.137], [5.835, 8.829, 0.918], [5.128, 4.107, 2.002], [9.962, 4.785, 6.762], [1.696, 3.477, 10.026], [2.405, 10.136, 8.102], [4.055, 10.191, 3.438], [9.278, 10.397, 2.333], [1.328, 0.289, 2.756], [2.514, 6.56, 7.357], [6.939, 3.04, 5.358]], "Si": [[8.874, 6.575, 9.199], [5.867, 1.868, 5.839], [5.166, 3.048, 8.355], [10.432, 0.935, 6.566], [0.016, 0.804, 1.893], [0.922, 7.122, 0.388], [9.451, 1.029, 9.592], [3.632, 3.626, 6.008], [8.097, 7.191, 3.916], [9.296, 6.2, 6.218], [6.152, 7.707, 10.316]], "Y": [[1.129, 2.457, 4.209], [2.108, 1.281, 9.518], [9.124, 8.693, 0.781]]}}, "run_times": ["a learned potential's quench at 7 K/ps in LAMMPS, 4 melts to a run, 4 runs (397 to 399 atoms): 4,407 to 4,585 s each on 4 vCPUs (AMD EPYC).", "a learned potential's quench of 6 small cells in LAMMPS (81 atoms): 234 s on 4 vCPUs (AMD EPYC).", "r²SCAN relaxation, 6 runs (78 to 81 atoms): 48 to 103 s each on 16 vCPUs (AMD EPYC).", "r²SCAN single point, 6 runs (78 to 81 atoms): 11 to 14 s each on 16 vCPUs (AMD EPYC).", "HSE06 single point, 6 runs (78 to 81 atoms): 20 to 31 s each on 16 vCPUs (AMD EPYC, Intel Xeon)."]}